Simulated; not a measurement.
{"series": "Reactions with CH3SH in the gas: protolysis, by its H–CH3S, at a precursor's CH3", "what_changes": "the precursor, which may be a fragment of one or the product of its earlier exchanges, and may never have been made", "about": "These values are gathered from the members' own records, and the series may have further members that aren't given here. A pair of members is compared in the methods that have both. The methods disagree on it if two put it in opposite orders, each by more than any stated margin, and it's otherwise too close to tell if one is within that margin. Signs are counted likewise. A percentage is null where the mean size is within the margin. Agreement between methods doesn't show that they're right.", "quantities": [{"quantity": "the reaction's enthalpy at 298 K, in kJ/mol", "methods_and_checks": ["Single points in def2-TZVPD in PySCF, on ωB97X-D3(BJ) structures (or in a few cases ωB97X-V's) that the learned potential OrbMol-v2 proposed, with harmonic thermal terms. Each is one reaction of free molecules in the gas, which was listed by rule, and the pair may react faster in another way. Against measurements on small molecules, ωB97M-V missed three of our five marks. Its reaction enthalpies are off by 7 kJ/mol on average (8%) in 27 cases with no transition metal, which passed, and by 20 (24%) in 14 with one, which missed. Its 16 rates of abstraction are off threefold on average, which passed. Its 12 other rates are off twentyfold, and their changes between like cases by 106%, which missed. The worst are its only two of transition metals: Ti(NMe2)4 with NH3 is ten million times too slow, for no known reason, and Fe(CO)4 with H2, which changes spin, 20,000 times too fast. Its 20 activation energies are off by 7 kJ/mol (42%), which missed. In that order CCSD(T), which lacks that Ti case, is off by 6%, 16%, elevenfold, eightfold and 21%. Four more cases have no calculated rate. Nearly all the rates are of silanes and germanes, and none is of Mo, W, Ru, Rh or Ir, nor of an exchange between centres, a silylation, an addition to an oxo or a transfer of O."], "members": [{"member": "Al(CH3)2Cl + CH3SH → Al(CH3S)(CH3)Cl + CH4", "ωB97M-V": -102.3, "PW6B95-D3(BJ)": -108.5, "PBE0-D3(BJ)": -106.6, "r²SCAN-D4": -109.2}, {"member": "Al(CH3)3 + CH3SH → Al(CH3S)(CH3)2 + CH4", "ωB97M-V": -111.4, "PW6B95-D3(BJ)": -117.2, "PBE0-D3(BJ)": -115.6, "r²SCAN-D4": -118.0}, {"member": "Al(CH3CH(CH3)O)(CH3)2 + CH3SH → Al(CH3CH(CH3)O)(CH3S)(CH3) + CH4", "ωB97M-V": -103.5, "PW6B95-D3(BJ)": -110.1, "PBE0-D3(BJ)": -107.9, "r²SCAN-D4": -109.6}, {"member": "AlH(CH3)2 + CH3SH → AlH(CH3S)(CH3) + CH4", "ωB97M-V": -111.5, "PW6B95-D3(BJ)": -117.7, "PBE0-D3(BJ)": -116.0, "r²SCAN-D4": -118.4}, {"member": "B(CH3)3 + CH3SH → B(CH3)2(SCH3) + CH4", "ωB97M-V": -87.2, "PW6B95-D3(BJ)": -94.1, "PBE0-D3(BJ)": -92.0, "r²SCAN-D4": -94.8}, {"member": "Ga(CH3)3 + CH3SH → Ga(CH3S)(CH3)2 + CH4", "ωB97M-V": -107.4, "PW6B95-D3(BJ)": -113.8, "PBE0-D3(BJ)": -112.0, "r²SCAN-D4": -115.9}, {"member": "In(CH3)3 + CH3SH → In(CH3S)(CH3)2 + CH4", "ωB97M-V": -113.4, "PW6B95-D3(BJ)": -120.3, "PBE0-D3(BJ)": -118.4, "r²SCAN-D4": -122.2}, {"member": "Pt(CH3)2(cod) + CH3SH → Pt(CH3S)(CH3)(cod) + CH4 (cod is 1,5-cyclooctadiene, C8H12)", "ωB97M-V": -101.4, "PW6B95-D3(BJ)": -111.3, "PBE0-D3(BJ)": -109.5, "r²SCAN-D4": -111.8}, {"member": "Pt(CH3)3Cp + CH3SH → Pt(CH3S)(CH3)2Cp + CH4 (Cp is cyclopentadienyl, C5H5)", "note": "Its own record has doubts.", "ωB97M-V": -66.8, "PBE0-D3(BJ)": -72.5, "r²SCAN-D4": -73.8}, {"member": "Pt(MeCp)(CH3)3 + CH3SH → Pt(CH3S)(MeCp)(CH3)2 + CH4 (MeCp is methylcyclopentadienyl, C6H7)", "ωB97M-V": -70.9, "PW6B95-D3(BJ)": -79.2, "PBE0-D3(BJ)": -77.3, "r²SCAN-D4": -78.8}, {"member": "Si(CH3)3(N(CH3)2) + CH3SH → Si(CH3)2(N(CH3)2)(SCH3) + CH4", "ωB97M-V": -71.6, "PW6B95-D3(BJ)": -77.5, "PBE0-D3(BJ)": -75.5, "r²SCAN-D4": -76.0}, {"member": "Si(CH3)4 + CH3SH → Si(CH3)3(SCH3) + CH4", "ωB97M-V": -63.3, "PW6B95-D3(BJ)": -68.3, "PBE0-D3(BJ)": -67.3, "r²SCAN-D4": -67.8}, {"member": "SiCl(CH3)3 + CH3SH → SiCl(CH3)2(SCH3) + CH4", "ωB97M-V": -58.6, "PW6B95-D3(BJ)": -64.2, "PBE0-D3(BJ)": -62.8, "r²SCAN-D4": -63.5}, {"member": "SiH(CH3)3 + CH3SH → SiH(CH3)2(SCH3) + CH4", "ωB97M-V": -61.4, "PW6B95-D3(BJ)": -66.2, "PBE0-D3(BJ)": -65.3, "r²SCAN-D4": -66.2}, {"member": "Sn(CH3)4 + CH3SH → Sn(CH3S)(CH3)3 + CH4", "ωB97M-V": -81.5, "PW6B95-D3(BJ)": -87.5, "PBE0-D3(BJ)": -85.8, "r²SCAN-D4": -87.6}, {"member": "Ta(CH3)3Cl2 + CH3SH → Ta(CH3S)(CH3)2Cl2 + CH4", "ωB97M-V": -102.2, "PW6B95-D3(BJ)": -111.6, "PBE0-D3(BJ)": -107.5, "r²SCAN-D4": -110.4}], "agreement": {"margin": 4.0, "all methods": {"on_each_member's_sign": {"agree": 16, "disagree": 0}, "on_each_pair's_order": {"agree": 101, "disagree": 0, "too_close_to_tell": 19}}, "PBE0-D3(BJ) against ωB97M-V": {"on_each_member's_sign": {"agree": 16, "disagree": 0}, "on_each_pair's_order": {"agree": 102, "disagree": 0, "too_close_to_tell": 18}, "mean_difference": -4.85, "mean_absolute_difference_as_percent_of_the_mean_size": 5.5, "mean_absolute_difference_in_changes_between_members_as_percent_of_their_mean_size": 4.7}, "r²SCAN-D4 against ωB97M-V": {"on_each_member's_sign": {"agree": 16, "disagree": 0}, "on_each_pair's_order": {"agree": 103, "disagree": 0, "too_close_to_tell": 17}, "mean_difference": -6.85, "mean_absolute_difference_as_percent_of_the_mean_size": 7.7, "mean_absolute_difference_in_changes_between_members_as_percent_of_their_mean_size": 8.4}, "PW6B95-D3(BJ) against ωB97M-V": {"on_each_member's_sign": {"agree": 15, "disagree": 0}, "on_each_pair's_order": {"agree": 88, "disagree": 0, "too_close_to_tell": 17}, "mean_difference": -6.66, "mean_absolute_difference_as_percent_of_the_mean_size": 7.4, "mean_absolute_difference_in_changes_between_members_as_percent_of_their_mean_size": 6.9}}}, {"quantity": "the enthalpy of the fastest path's highest saddle over the free reactants at 298 K, in kJ/mol", "methods_and_checks": ["Single points in def2-TZVPD in PySCF, on ωB97X-D3(BJ) structures (or in a few cases ωB97X-V's) that the learned potential OrbMol-v2 proposed, with harmonic thermal terms. Each is one reaction of free molecules in the gas, which was listed by rule, and the pair may react faster in another way. Against measurements on small molecules, ωB97M-V missed three of our five marks. Its reaction enthalpies are off by 7 kJ/mol on average (8%) in 27 cases with no transition metal, which passed, and by 20 (24%) in 14 with one, which missed. Its 16 rates of abstraction are off threefold on average, which passed. Its 12 other rates are off twentyfold, and their changes between like cases by 106%, which missed. The worst are its only two of transition metals: Ti(NMe2)4 with NH3 is ten million times too slow, for no known reason, and Fe(CO)4 with H2, which changes spin, 20,000 times too fast. Its 20 activation energies are off by 7 kJ/mol (42%), which missed. In that order CCSD(T), which lacks that Ti case, is off by 6%, 16%, elevenfold, eightfold and 21%. Four more cases have no calculated rate. Nearly all the rates are of silanes and germanes, and none is of Mo, W, Ru, Rh or Ir, nor of an exchange between centres, a silylation, an addition to an oxo or a transfer of O."], "members": [{"member": "Al(CH3)2Cl + CH3SH → Al(CH3S)(CH3)Cl + CH4", "ωB97M-V": 22.5, "PW6B95-D3(BJ)": 12.9, "PBE0-D3(BJ)": -1.2, "r²SCAN-D4": -7.2}, {"member": "Al(CH3)3 + CH3SH → Al(CH3S)(CH3)2 + CH4", "ωB97M-V": 17.6, "PW6B95-D3(BJ)": 8.4, "PBE0-D3(BJ)": -5.2, "r²SCAN-D4": -11.3}, {"member": "Al(CH3CH(CH3)O)(CH3)2 + CH3SH → Al(CH3CH(CH3)O)(CH3S)(CH3) + CH4", "ωB97M-V": 28.6, "PW6B95-D3(BJ)": 19.3, "PBE0-D3(BJ)": 5.3, "r²SCAN-D4": -1.0}, {"member": "AlH(CH3)2 + CH3SH → AlH(CH3S)(CH3) + CH4", "ωB97M-V": 17.4, "PW6B95-D3(BJ)": 7.9, "PBE0-D3(BJ)": -6.1, "r²SCAN-D4": -12.5}, {"member": "B(CH3)3 + CH3SH → B(CH3)2(SCH3) + CH4", "ωB97M-V": 89.4, "PW6B95-D3(BJ)": 81.2, "PBE0-D3(BJ)": 65.2, "r²SCAN-D4": 65.5}, {"member": "Ga(CH3)3 + CH3SH → Ga(CH3S)(CH3)2 + CH4", "ωB97M-V": 45.7, "PW6B95-D3(BJ)": 38.5, "PBE0-D3(BJ)": 24.4, "r²SCAN-D4": 16.4}, {"member": "In(CH3)3 + CH3SH → In(CH3S)(CH3)2 + CH4", "ωB97M-V": 41.8, "PW6B95-D3(BJ)": 35.2, "PBE0-D3(BJ)": 22.5, "r²SCAN-D4": 14.0}, {"member": "Pt(CH3)2(cod) + CH3SH → Pt(CH3S)(CH3)(cod) + CH4 (cod is 1,5-cyclooctadiene, C8H12)", "ωB97M-V": 106.3, "PW6B95-D3(BJ)": 100.5, "PBE0-D3(BJ)": 85.2, "r²SCAN-D4": 84.9}, {"member": "Pt(CH3)3Cp + CH3SH → Pt(CH3S)(CH3)2Cp + CH4 (Cp is cyclopentadienyl, C5H5)", "note": "Its own record has doubts.", "ωB97M-V": 145.4, "PBE0-D3(BJ)": 115.9, "r²SCAN-D4": 105.9}, {"member": "Pt(MeCp)(CH3)3 + CH3SH → Pt(CH3S)(MeCp)(CH3)2 + CH4 (MeCp is methylcyclopentadienyl, C6H7)", "ωB97M-V": 140.8, "PW6B95-D3(BJ)": 131.2, "PBE0-D3(BJ)": 111.2, "r²SCAN-D4": 100.8}, {"member": "Si(CH3)3(N(CH3)2) + CH3SH → Si(CH3)2(N(CH3)2)(SCH3) + CH4", "ωB97M-V": 201.1, "PW6B95-D3(BJ)": 191.7, "PBE0-D3(BJ)": 182.9, "r²SCAN-D4": 180.1}, {"member": "Si(CH3)4 + CH3SH → Si(CH3)3(SCH3) + CH4", "ωB97M-V": 223.9, "PW6B95-D3(BJ)": 215.9, "PBE0-D3(BJ)": 205.3, "r²SCAN-D4": 202.9}, {"member": "SiCl(CH3)3 + CH3SH → SiCl(CH3)2(SCH3) + CH4", "ωB97M-V": 213.5, "PW6B95-D3(BJ)": 203.4, "PBE0-D3(BJ)": 191.8, "r²SCAN-D4": 191.4}, {"member": "SiH(CH3)3 + CH3SH → SiH(CH3)2(SCH3) + CH4", "ωB97M-V": 216.8, "PW6B95-D3(BJ)": 208.0, "PBE0-D3(BJ)": 195.4, "r²SCAN-D4": 193.5}, {"member": "Sn(CH3)4 + CH3SH → Sn(CH3S)(CH3)3 + CH4", "ωB97M-V": 160.0, "PW6B95-D3(BJ)": 150.7, "PBE0-D3(BJ)": 139.4, "r²SCAN-D4": 131.6}, {"member": "Ta(CH3)3Cl2 + CH3SH → Ta(CH3S)(CH3)2Cl2 + CH4", "ωB97M-V": 60.0, "PW6B95-D3(BJ)": 50.8, "PBE0-D3(BJ)": 42.8, "r²SCAN-D4": 44.4}], "agreement": {"margin": 4.0, "all methods": {"on_each_member's_sign": {"agree": 12, "disagree": 3, "too_close_to_tell": 1}, "on_each_pair's_order": {"agree": 116, "disagree": 0, "too_close_to_tell": 4}}, "PBE0-D3(BJ) against ωB97M-V": {"on_each_member's_sign": {"agree": 13, "disagree": 2, "too_close_to_tell": 1}, "on_each_pair's_order": {"agree": 116, "disagree": 0, "too_close_to_tell": 4}, "mean_difference": -22.2, "mean_absolute_difference_as_percent_of_the_mean_size": 20.6, "mean_absolute_difference_in_changes_between_members_as_percent_of_their_mean_size": 4.3}, "r²SCAN-D4 against ωB97M-V": {"on_each_member's_sign": {"agree": 12, "disagree": 3, "too_close_to_tell": 1}, "on_each_pair's_order": {"agree": 117, "disagree": 0, "too_close_to_tell": 3}, "mean_difference": -27.0, "mean_absolute_difference_as_percent_of_the_mean_size": 24.9, "mean_absolute_difference_in_changes_between_members_as_percent_of_their_mean_size": 8.0}, "PW6B95-D3(BJ) against ωB97M-V": {"on_each_member's_sign": {"agree": 15, "disagree": 0}, "on_each_pair's_order": {"agree": 102, "disagree": 0, "too_close_to_tell": 3}, "mean_difference": -8.65, "mean_absolute_difference_as_percent_of_the_mean_size": 8.2, "mean_absolute_difference_in_changes_between_members_as_percent_of_their_mean_size": 1.5}}}]}